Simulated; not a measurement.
{"formula": "Ba3Ag3Al8", "space_group": "Immm", "property": "orbital make-up of the electronic states", "method": {"name": "r²SCAN, with Löwdin's projections of the states", "program": "our DFT code", "known_error": "In our tests on 61 crystals, our DFT code and VASP agreed within 0.05 eV on a centre and 1 point on a share nine times in ten, but another choice of orbitals often changes a share by 10 to 60% of itself, and typically moves a centre by 0.1 eV, or by 0.3 for an early metal's d and 0.7 for a metal's p."}, "notes": ["Our DFT code projects the states on free atoms' orbitals, made orthogonal by Löwdin's method, and our own script averages over energy, so counts and shares are approximate.", "A shell's centre is the mean energy of the middle 80% of its filled states, over all its element's atoms, and its marks are the means around their 10% and 90% points. Its count includes its share of the bonds, so a formally empty shell has one too.", "Energies are from the Fermi level, and states are counted down to −12 eV, or −17 for Ba 5p and Al 3p. A shell may have gaps between its marks, so its centre is a mean and needn't be a level. Weight in a distant band can pull a mark far out, and the centre too.", "Densities of states are of both spins, and are converged to about 5%, except beside narrow peaks and in dips. Those at the Fermi level are averaged over about 0.1 eV, so beside a steep edge they take in its tail.", "The rest of the states lies in shells that aren't named, such as most elements' outer s, or in no orbital, as between the atoms. Most metals' empty p shells aren't projected on, so their neighbours' counts and shares take in part of that weight.", "The empty d shell of Ba is projected on for the shares, and not for the counts.", "The d shell of Ba is wide enough to take in part of the neighbours' states, so its weight at the Fermi level can be too high.", "These states are calculated without spin–orbit coupling, which would split Ba 5p."], "caution": "The crystal's structure or ground state is in some doubt; see the notes after the results.", "values": {"filled_shells": {"Ba 5p": {"electrons_per_atom": 6.0, "centre_eV": -13.92, "lower_mark_eV": -14.7, "upper_mark_eV": -13.1}, "Ag 4d": {"electrons_per_atom": 9.8, "centre_eV": -5.72, "lower_mark_eV": -6.7, "upper_mark_eV": -4.8}, "Al 3p": {"electrons_per_atom": 2.5, "centre_eV": -2.93, "lower_mark_eV": -7.2, "upper_mark_eV": -0.7}}, "states_at_the_fermi_level_per_eV_per_atom": 0.29, "mean_states_per_eV_per_atom_in_ranges_from_the_fermi_level": {"−1.5 to 0 eV": 0.42, "−0.3 to 0 eV": 0.28, "0 to 0.3 eV": 0.4, "0 to 1.5 eV": 0.46}, "shares_at_the_fermi_level_percent": {"Al 3p": 44, "Ba 5d": 34, "Ag 4d": 2, "the rest": 19}, "states_at_the_fermi_level_per_eV_per_atom_of_its_element": {"Ba 5d": 0.46, "Ag 4d": 0.03, "Al 3p": 0.22}}, "structure": {"cell": {"a": 4.459, "b": 11.974, "c": 12.933}, "sites": [["Ba", "2a", 0, 0, 0], ["Ba", "4i", 0, 0, 0.2958], ["Ag", "2d", 0.5, 0, 0.5], ["Ag", "4h", 0, 0.2318, 0.5], ["Al", "8l", 0, 0.3013, 0.1075], ["Al", "8l", 0, 0.3093, 0.3122]], "relaxed_in": "r²SCAN", "starting_structure": "a guess, made by putting other elements into a known structure and scaling its cell"}, "ground_state": {"method": "r²SCAN", "program": "our DFT code", "energy_above_hull_meV_per_atom": 79, "magnetic_order": "none"}, "notes_on_the_results": {"notes": ["Within 1.5 eV of the Fermi level the density of states, per eV and atom and averaged over about 0.1 eV, is highest (0.61) at +1.05 eV. Within 1.5 eV of the Fermi level it is lowest (0.28) at −0.15 eV.", "The remaining notes are on the crystal's structure and ground state.", "The crystal's relaxation moved far from the starting structure."]}, "run_times": {"this_property": ["Our DFT code, r²SCAN single point with density of states, 2 runs (14 atoms, 9×9×9 k-mesh, 16×16×16 k-mesh for the density of states): 85 s to 1.9 min each on 16 vCPUs (AMD EPYC).", "Of these, the runs added for the analysis of the shells (methods run: r²SCAN) used 30 vCPU-minutes.", "Of these, the runs added for the analysis of the Fermi level (methods run: r²SCAN) used 23 vCPU-minutes.", "A calculation may also rest on runs that weren't added for it."]}}